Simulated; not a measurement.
{"series": "Diffusion of Ta in place of Rh, with one Rh vacancy, along grain boundaries of RhAl (CsCl type)", "what_changes": "the boundary", "about": "These values are gathered from the members' own records, and the series may have further members that aren't given here. A pair of members is compared in the methods that have both. The methods disagree on it if two put it in opposite orders, each by more than any stated margin, and it's otherwise too close to tell if one is within that margin. Signs are counted likewise. A percentage is null where the mean size is within the margin. Agreement between methods doesn't show that they're right.", "quantities": [{"quantity": "migration barrier in the easiest direction, in eV", "methods_and_checks": ["r²SCAN forms and saddles in the DFT code, from a learned potential's search, with the other methods as single points on those structures, scaled to their own lattices. They're at 0 K, with one defect in a small periodic cell. Each migration barrier counts from the lowest state in its own cell, so a boundary that binds the mover can have a higher one than the crystal and still carry more. A migration barrier leaves out the cost of forming the defect. Antisites weren't sought beside a guest, while one of the host's own defects stands for any small group that was found with that atom less or more. Too few measurements could be compared to pass or fail our migration barriers in conducting compounds. The mean error of r²SCAN was 1.56 eV for 3 loosely measured activation energies of guests in films of TiN (205% of their size, with all of ours too high). Such measurements disagree widely, and a film may have open gaps between its grains."], "members": [{"member": "Σ3 (112)[1-10] symmetric tilt boundary", "note": "For Ta in place of Rh, with one Rh vacancy, at the boundary: its route along [1-10] passes a form with an atom on another element's site, and such routes weren't sought systematically.", "r²SCAN": 3.5, "PBEsol": 3.39, "RPBE": 3.06}, {"member": "Σ5 (310)[001] symmetric tilt boundary", "r²SCAN": 1.79, "PBEsol": 1.68, "RPBE": 1.56}, {"member": "Σ3 (111)[1-10] symmetric tilt boundary", "note": "For Ta in place of Rh, with one Rh vacancy, at the boundary: its route along [1-10] passes a form with an atom on another element's site, and such routes weren't sought systematically.", "r²SCAN": 2.47, "PBEsol": 2.45, "RPBE": 2.07}], "agreement": {"margin": 0.05, "all methods": {"on_each_member's_sign": {"agree": 3, "disagree": 0}, "on_each_pair's_order": {"agree": 3, "disagree": 0}}, "PBEsol against r²SCAN": {"on_each_member's_sign": {"agree": 3, "disagree": 0}, "on_each_pair's_order": {"agree": 3, "disagree": 0}, "mean_difference": -0.08, "mean_absolute_difference_as_percent_of_the_mean_size": 3.1, "mean_absolute_difference_in_changes_between_members_as_percent_of_their_mean_size": 5.3}, "RPBE against r²SCAN": {"on_each_member's_sign": {"agree": 3, "disagree": 0}, "on_each_pair's_order": {"agree": 3, "disagree": 0}, "mean_difference": -0.357, "mean_absolute_difference_as_percent_of_the_mean_size": 13.8, "mean_absolute_difference_in_changes_between_members_as_percent_of_their_mean_size": 12.3}}}, {"quantity": "segregation energy of the lowest state, in eV (negative where it's bound)", "methods_and_checks": ["r²SCAN forms and saddles in the DFT code, from a learned potential's search, with the other methods as single points on those structures, scaled to their own lattices. They're at 0 K, with one defect in a small periodic cell. Each migration barrier counts from the lowest state in its own cell, so a boundary that binds the mover can have a higher one than the crystal and still carry more. A migration barrier leaves out the cost of forming the defect. Antisites weren't sought beside a guest, while one of the host's own defects stands for any small group that was found with that atom less or more. Too few measurements could be compared to pass or fail our migration barriers in conducting compounds. The mean error of r²SCAN was 1.56 eV for 3 loosely measured activation energies of guests in films of TiN (205% of their size, with all of ours too high). Such measurements disagree widely, and a film may have open gaps between its grains. The perfect crystal's energy, from which a segregation energy counts, is corrected to a cell of 432 sites, by r²SCAN's change there, in every method. "], "members": [{"member": "Σ3 (112)[1-10] symmetric tilt boundary", "note": "For Ta in place of Rh, with one Rh vacancy, at the boundary: its route along [1-10] passes a form with an atom on another element's site, and such routes weren't sought systematically. For Ta in place of Rh, with one Rh vacancy, in the perfect crystal: the final single point at its lowest form is magnetic, which lowers it by 0.10 eV in r²SCAN, and it wasn't relaxed in that state.", "r²SCAN": -1.12, "PBEsol": -1.11, "RPBE": -1.03}, {"member": "Σ5 (310)[001] symmetric tilt boundary", "note": "For Ta in place of Rh, with one Rh vacancy, in the perfect crystal: the final single point at its lowest form is magnetic, which lowers it by 0.10 eV in r²SCAN, and it wasn't relaxed in that state.", "r²SCAN": -1.95, "PBEsol": -1.93, "RPBE": -1.79}, {"member": "Σ3 (111)[1-10] symmetric tilt boundary", "note": "For Ta in place of Rh, with one Rh vacancy, at the boundary: its route along [1-10] passes a form with an atom on another element's site, and such routes weren't sought systematically. For Ta in place of Rh, with one Rh vacancy, in the perfect crystal: the final single point at its lowest form is magnetic, which lowers it by 0.10 eV in r²SCAN, and it wasn't relaxed in that state.", "r²SCAN": -1.68, "PBEsol": -1.83, "RPBE": -1.52}], "agreement": {"margin": 0.05, "all methods": {"on_each_member's_sign": {"agree": 3, "disagree": 0}, "on_each_pair's_order": {"agree": 3, "disagree": 0}}, "PBEsol against r²SCAN": {"on_each_member's_sign": {"agree": 3, "disagree": 0}, "on_each_pair's_order": {"agree": 3, "disagree": 0}, "mean_difference": -0.04, "mean_absolute_difference_as_percent_of_the_mean_size": 3.8, "mean_absolute_difference_in_changes_between_members_as_percent_of_their_mean_size": 20.5}, "RPBE against r²SCAN": {"on_each_member's_sign": {"agree": 3, "disagree": 0}, "on_each_pair's_order": {"agree": 3, "disagree": 0}, "mean_difference": 0.137, "mean_absolute_difference_as_percent_of_the_mean_size": 8.6, "mean_absolute_difference_in_changes_between_members_as_percent_of_their_mean_size": 8.4}}}, {"quantity": "migration barrier in the easiest direction less the perfect crystal's, in eV", "methods_and_checks": ["r²SCAN forms and saddles in the DFT code, from a learned potential's search, with the other methods as single points on those structures, scaled to their own lattices. They're at 0 K, with one defect in a small periodic cell. Each migration barrier counts from the lowest state in its own cell, so a boundary that binds the mover can have a higher one than the crystal and still carry more. A migration barrier leaves out the cost of forming the defect. Antisites weren't sought beside a guest, while one of the host's own defects stands for any small group that was found with that atom less or more. Too few measurements could be compared to pass or fail our migration barriers in conducting compounds. The mean error of r²SCAN was 1.56 eV for 3 loosely measured activation energies of guests in films of TiN (205% of their size, with all of ours too high). Such measurements disagree widely, and a film may have open gaps between its grains."], "members": [{"member": "Σ3 (112)[1-10] symmetric tilt boundary", "note": "For Ta in place of Rh, with one Rh vacancy, at the boundary: its route along [1-10] passes a form with an atom on another element's site, and such routes weren't sought systematically. For Ta in place of Rh, with one Rh vacancy, in the perfect crystal: the final single point at its lowest form is magnetic, which lowers it by 0.10 eV in r²SCAN, and it wasn't relaxed in that state.", "r²SCAN": -0.3, "PBEsol": -0.25, "RPBE": -0.23}, {"member": "Σ5 (310)[001] symmetric tilt boundary", "note": "For Ta in place of Rh, with one Rh vacancy, in the perfect crystal: the final single point at its lowest form is magnetic, which lowers it by 0.10 eV in r²SCAN, and it wasn't relaxed in that state.", "r²SCAN": -2.02, "PBEsol": -1.96, "RPBE": -1.74}, {"member": "Σ3 (111)[1-10] symmetric tilt boundary", "note": "For Ta in place of Rh, with one Rh vacancy, at the boundary: its route along [1-10] passes a form with an atom on another element's site, and such routes weren't sought systematically. For Ta in place of Rh, with one Rh vacancy, in the perfect crystal: the final single point at its lowest form is magnetic, which lowers it by 0.10 eV in r²SCAN, and it wasn't relaxed in that state.", "r²SCAN": -1.33, "PBEsol": -1.19, "RPBE": -1.22}], "agreement": {"margin": 0.05, "all methods": {"on_each_member's_sign": {"agree": 3, "disagree": 0}, "on_each_pair's_order": {"agree": 3, "disagree": 0}}, "PBEsol against r²SCAN": {"on_each_member's_sign": {"agree": 3, "disagree": 0}, "on_each_pair's_order": {"agree": 3, "disagree": 0}, "mean_difference": 0.0833, "mean_absolute_difference_as_percent_of_the_mean_size": 6.8, "mean_absolute_difference_in_changes_between_members_as_percent_of_their_mean_size": 5.2}, "RPBE against r²SCAN": {"on_each_member's_sign": {"agree": 3, "disagree": 0}, "on_each_pair's_order": {"agree": 3, "disagree": 0}, "mean_difference": 0.153, "mean_absolute_difference_as_percent_of_the_mean_size": 12.6, "mean_absolute_difference_in_changes_between_members_as_percent_of_their_mean_size": 12.2}}}, {"quantity": "activation energy of that mover's dilute flux in the easiest direction less the perfect crystal's, in eV (with the segregation energy counted)", "methods_and_checks": ["r²SCAN forms and saddles in the DFT code, from a learned potential's search, with the other methods as single points on those structures, scaled to their own lattices. They're at 0 K, with one defect in a small periodic cell. Each migration barrier counts from the lowest state in its own cell, so a boundary that binds the mover can have a higher one than the crystal and still carry more. A migration barrier leaves out the cost of forming the defect. Antisites weren't sought beside a guest, while one of the host's own defects stands for any small group that was found with that atom less or more. Too few measurements could be compared to pass or fail our migration barriers in conducting compounds. The mean error of r²SCAN was 1.56 eV for 3 loosely measured activation energies of guests in films of TiN (205% of their size, with all of ours too high). Such measurements disagree widely, and a film may have open gaps between its grains. The perfect crystal's energy, from which a segregation energy counts, is corrected to a cell of 432 sites, by r²SCAN's change there, in every method. "], "members": [{"member": "Σ3 (112)[1-10] symmetric tilt boundary", "note": "For Ta in place of Rh, with one Rh vacancy, at the boundary: its route along [1-10] passes a form with an atom on another element's site, and such routes weren't sought systematically. For Ta in place of Rh, with one Rh vacancy, in the perfect crystal: the final single point at its lowest form is magnetic, which lowers it by 0.10 eV in r²SCAN, and it wasn't relaxed in that state.", "r²SCAN": -1.43, "PBEsol": -1.35, "RPBE": -1.26}, {"member": "Σ5 (310)[001] symmetric tilt boundary", "note": "For Ta in place of Rh, with one Rh vacancy, in the perfect crystal: the final single point at its lowest form is magnetic, which lowers it by 0.10 eV in r²SCAN, and it wasn't relaxed in that state.", "r²SCAN": -3.96, "PBEsol": -3.88, "RPBE": -3.52}, {"member": "Σ3 (111)[1-10] symmetric tilt boundary", "note": "For Ta in place of Rh, with one Rh vacancy, at the boundary: its route along [1-10] passes a form with an atom on another element's site, and such routes weren't sought systematically. For Ta in place of Rh, with one Rh vacancy, in the perfect crystal: the final single point at its lowest form is magnetic, which lowers it by 0.10 eV in r²SCAN, and it wasn't relaxed in that state.", "r²SCAN": -3.01, "PBEsol": -3.02, "RPBE": -2.74}], "agreement": {"margin": 0.05, "all methods": {"on_each_member's_sign": {"agree": 3, "disagree": 0}, "on_each_pair's_order": {"agree": 3, "disagree": 0}}, "PBEsol against r²SCAN": {"on_each_member's_sign": {"agree": 3, "disagree": 0}, "on_each_pair's_order": {"agree": 3, "disagree": 0}, "mean_difference": 0.05, "mean_absolute_difference_as_percent_of_the_mean_size": 2.0, "mean_absolute_difference_in_changes_between_members_as_percent_of_their_mean_size": 3.6}, "RPBE against r²SCAN": {"on_each_member's_sign": {"agree": 3, "disagree": 0}, "on_each_pair's_order": {"agree": 3, "disagree": 0}, "mean_difference": 0.293, "mean_absolute_difference_as_percent_of_the_mean_size": 10.5, "mean_absolute_difference_in_changes_between_members_as_percent_of_their_mean_size": 10.7}}}]}